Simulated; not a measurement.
{"reaction": "TaH3Cp2 + CH3OH → TaH2(CH3O)Cp2 + H2", "what": "Protolysis in the gas: the CH3O of CH3OH takes the place of H on Ta, and that leaves with its H.", "abbreviations": {"Cp": "cyclopentadienyl, C5H5"}, "about": "One reaction of two uncharged molecules in the gas. The first is a precursor for atomic layer or chemical vapour deposition, a fragment of one or the product of its earlier exchanges, and the other a co-reactant, etchant, by-product or radical that it may meet. Such reactions run where doses overlap, and are only analogues of those on a surface. The reaction was listed by rule, so the same pair may react faster in another way, and its molecules may never have been made. Each is taken as a monomer, though some, such as BH3 and many of Al's, dimerise. Formulas show which atoms are joined, and no multiple bonds.", "method": {"program": "PySCF 2.15.1, in Gaussian basis sets with density fitting. Elements beyond Kr have scalar-relativistic core potentials, and lighter ones no relativity.", "search": "The learned potential OrbMol-v2 searched each molecule's shapes, conformers and spins. It sought the path from random guesses with the bonds half made, and by drawing the free molecules together, and followed each saddle down on both sides. Isomers of one complex are taken to interconvert freely.", "structures": "The lowest few forms of each molecule and the lowest path's saddles were relaxed in ωB97X-D3(BJ), in def2-TZVP with def2-SVP on C and H. So were that path's intermediates, and the reactants' complex and the deepest one where the potential binds them by over 34 kJ/mol, in one whole spin. That functional also gave the harmonic vibrations (by finite differences), the dipoles, the Mayer bond orders and the Hirshfeld charges, whose free atoms are spherical, spin-restricted Hartree–Fock ones.", "energies": "Single points on those structures in def2-TZVPD, with no counterpoise correction. ωB97M-V is the main method, and each molecule has the spin that is lowest in it. Open shells are unrestricted, and so is a singlet saddle, pair's complex or molecule with a partly filled d shell, where ωB97X-D3(BJ) finds that lower. Those states were tested for stability only in that functional, from which the others start. The d⁰ molecules of Cr, Ru and Os were tested too, unless a doubt says otherwise, but are taken as open shells only where all four functionals prefer that by 8 kJ/mol or more, since exact exchange favours it. Other singlet molecules are restricted and untested. r²SCAN has no exact exchange, and usually puts barriers too low. Spin–orbit coupling is left out, but for the levels of free O, OH and halogen atoms, which are from separate first-order PBE0 runs in our DFT code.", "thermal_terms": "Ideal gases at 1 bar, of rigid rotors with unscaled harmonic vibrations, each in one conformer. The entropy of modes under about 100 cm⁻¹ is damped by Grimme's formula. All the methods share these terms.", "rates": "Transition-state theory from the free reactants over each saddle, with Eckart's tunnelling. That is in series with their meeting, as hard spheres 5 Å across, and with the products' parting, by detailed balance with such a meeting (or for a single product, with its falling apart at kT/h). They're forward rates, in the limit of high pressure, with any complex in a steady state. An error of 10 kJ/mol changes one eightfold at 300 °C. The shared entropies' error can be tenfold too, and isn't in the spread."}, "known_errors": ["Against measurements on small molecules, ωB97M-V missed three of our five marks. Its reaction enthalpies are off by 7 kJ/mol on average (8%) in 27 cases with no transition metal, which passed, and by 20 (24%) in 14 with one, which missed. Its 16 rates of abstraction are off threefold on average, which passed. Its 12 other rates are off twentyfold, and their changes between like cases by 106%, which missed. The worst are its only two of transition metals: Ti(NMe2)4 with NH3 is ten million times too slow, for no known reason, and Fe(CO)4 with H2, which changes spin, 20,000 times too fast. Its 20 activation energies are off by 7 kJ/mol (42%), which missed. In that order CCSD(T), which lacks that Ti case, is off by 6%, 16%, elevenfold, eightfold and 21%. Four more cases have no calculated rate. Nearly all the rates are of silanes and germanes, and none is of Mo, W, Ru, Rh or Ir, nor of an exchange between centres, a silylation, an addition to an oxo or a transfer of O.", "In 47 random cases with a rate, most of them small, a separate search from other random starts gave one over ten times higher in 1 (2%), by 300,000 times, and over ten times lower in 2.", "DFT refines only the potential's lowest saddle for a stage, unless that fails. "], "molecules": {"TaH3Cp2": {"spin": "singlet", "reacting_bonds": ["Ta–H 1.77 Å, order 0.92"], "charges_e": ["Ta +0.25"], "dipole_D": 2.84, "symmetry_number": 2}, "CH3OH": {"spin": "singlet", "reacting_bonds": ["H–O 0.96 Å, order 0.98"], "dipole_D": 1.78, "symmetry_number": 1}, "TaH2(CH3O)Cp2": {"spin": "singlet", "reacting_bonds": ["Ta–O 2.02 Å, order 0.90"], "charges_e": ["Ta +0.41"], "dipole_D": 2.56, "symmetry_number": 1}, "H2": {"spin": "singlet", "reacting_bonds": ["H–H 0.76 Å, order 1.00"], "dipole_D": 0.0, "symmetry_number": 2}}, "reaction_enthalpy_at_298_K_kJ_mol": {"ωB97M-V": -18.3, "PW6B95-D3(BJ)": -21.9, "PBE0-D3(BJ)": -11.2, "r²SCAN-D4": -30.5, "range": "19.3 kJ/mol, 94% of their mean size", "signs": "agree"}, "of_which_zero_point_kJ_mol": -17.6, "reaction_entropy_at_298_K_J_mol_K": -37.5, "ωB97M-V_reaction_free_energy_at_1_bar_kJ_mol": {"100 °C": -4.0, "200 °C": -0.3, "300 °C": 3.2, "400 °C": 6.5}, "paths": [{"whole_spin": "singlet", "tries": 184, "path": "The lowest found. A lower one may exist.", "stages": [{"saddle_between": "the reactants' complex and the products' complex, by descents on the potential, whose saddle is like this one", "imaginary_mode_cm-1": "745i", "enthalpy_over_the_free_reactants_at_298_K_kJ_mol": {"ωB97M-V": 124.0, "PW6B95-D3(BJ)": 113.5, "PBE0-D3(BJ)": 124.9, "r²SCAN-D4": 106.6, "range": "18.3 kJ/mol, 16% of their mean size", "signs": "agree"}, "of_which_zero_point_kJ_mol": -3.7, "entropy_at_298_K_J_mol_K": -165.8, "parting": ["Ta–H 2.12 Å, order 0.40", "H–O 1.34 Å, order 0.26"], "forming": ["Ta–O 2.30 Å, order 0.48", "H–H 0.89 Å, order 0.54"], "other_bonds_between_the_two": ["Ta–H 2.12 Å, order 0.20"], "charge_on_the_first_reactants_atoms_e": 0.21, "structure_Å": "Ta 0.00 0.00 0.00; C -2.10 1.23 0.32; H -2.78 1.36 -0.52; C -2.15 0.21 1.29; H -2.86 -0.62 1.31; C -1.07 0.38 2.18; H -0.80 -0.26 3.02; C -0.41 1.60 1.83; H 0.46 2.02 2.33; C -1.05 2.12 0.69; H -0.76 3.02 0.14; C -0.50 -1.67 -1.75; H -0.67 -1.37 -2.78; C -1.48 -1.76 -0.72; H -2.54 -1.53 -0.85; C -0.85 -2.22 0.45; H -1.32 -2.41 1.42; C 0.53 -2.40 0.17; H 1.29 -2.75 0.86; C 0.73 -2.11 -1.20; H 1.68 -2.14 -1.72; H 1.19 1.76 0.00; H 1.32 -0.17 1.14; H -0.25 0.90 -1.49; C 2.12 0.41 -2.44; H 1.54 -0.26 -3.10; H 1.73 1.44 -2.61; H 3.17 0.38 -2.77; O 2.02 0.05 -1.09; H 1.72 1.17 -0.41"}]}], "rates": {"°C": [100, 200, 300, 400], "log10_rate_constant_cm3_per_molecule_and_s": {"ωB97M-V": [-32.3, -28.5, -25.9, -24.1], "PW6B95-D3(BJ)": [-30.8, -27.3, -25.0, -23.3], "PBE0-D3(BJ)": [-32.4, -28.6, -26.0, -24.2], "r²SCAN-D4": [-29.8, -26.5, -24.3, -22.8], "range": [2.6, 2.1, 1.7, 1.4]}, "ωB97M-V_log10_chance_per_collision": [-22.9, -19.1, -16.6, -14.9], "ωB97M-V_limited_at_300_°C_by": "a saddle", "ωB97M-V_tunnelling_factor_at_the_highest_saddle": [1.5, 1.3, 1.2, 1.1]}, "run_times": ["search over shapes, conformers and spins, with the learned potential OrbMol-v2, 3 runs (2 to 24 atoms): 12 to 188 s each on 4 vCPUs (AMD EPYC, Intel Xeon).", "ωB97X-D3(BJ) relaxations and vibrations, and single points in four functionals, in PySCF (24 atoms): 2,384 s on 8 vCPUs (AMD EPYC).", "ωB97X-D3(BJ) relaxations and vibrations, and single points in four functionals, in PySCF, 2 runs (2 to 6 atoms): 8 to 31 s each on 4 vCPUs (AMD EPYC).", "search over shapes, conformers and spins, with the learned potential OrbMol-v2 (28 atoms): 235 s on 16 vCPUs (AMD EPYC).", "ωB97X-D3(BJ) relaxations and vibrations, and single points in four functionals, in PySCF (28 atoms): 3,989 s on 16 vCPUs (AMD EPYC).", "search for a reaction's path, with the learned potential OrbMol-v2, 2 runs (30 atoms): 1,273 to 1,492 s each on 16 vCPUs (AMD EPYC).", "ωB97X-D3(BJ) saddle search and vibrations, and single points in four functionals, in PySCF (30 atoms): 2,668 s on 16 vCPUs (AMD EPYC)."]}